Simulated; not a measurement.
{"series": "The (100) films of TaP (TaAs type)", "what_changes": "the thickness", "about": "These values are gathered from the members' own records, and the series may have further members that aren't given here. A pair of members is compared in the methods that have both. The methods disagree on it if two put it in opposite orders, each by more than any stated margin, and it's otherwise too close to tell if one is within that margin. Signs are counted likewise. A percentage is null where the mean size is within the margin. Agreement between methods doesn't show that they're right.", "quantities": [{"quantity": "the ballistic conductance per area along [010], in 1/(fΩ m²)", "methods_and_checks": [{"for": ["0.50 nm, of Ta6P6", "1.16 nm, of Ta14P14"], "about": "Plane-wave DFT in VASP, for perfect, free-standing cuts through the crystal, relaxed in r²SCAN in their shortest repeat, and scaled to each other method's lattice. Sizes are nominal. The ballistic conductance counts the open channels at 300 K, and isn't a resistivity. It hasn't been checked against measurements."}, {"for": ["0.66 nm, of Ta8P8", "1.83 nm, of Ta22P22"], "about": "Plane-wave DFT in VASP, for perfect, free-standing cuts through the crystal, relaxed in r²SCAN in their shortest repeat, and scaled to each other method's lattice. PBEsol+SOC has spin–orbit coupling. Sizes are nominal. The ballistic conductance counts the open channels at 300 K, and isn't a resistivity. It hasn't been checked against measurements."}], "members": [{"member": "0.50 nm, of Ta6P6", "note": "It has moments in r²SCAN, unlike the bulk in these runs. r²SCAN tends to overestimate a metal's moments, so they may be too large or spurious.", "r²SCAN": 0.385, "PBEsol": 0.575, "RPBE": 0.455}, {"member": "0.66 nm, of Ta8P8", "r²SCAN": 0.327, "PBEsol": 0.409, "RPBE": 0.36, "PBEsol+SOC": 0.366}, {"member": "1.16 nm, of Ta14P14", "note": "It has moments in r²SCAN, unlike the bulk in these runs. r²SCAN tends to overestimate a metal's moments, so they may be too large or spurious.", "r²SCAN": 0.224, "PBEsol": 0.273, "RPBE": 0.214}, {"member": "1.83 nm, of Ta22P22", "note": "It has moments in r²SCAN, unlike the bulk in these runs. r²SCAN tends to overestimate a metal's moments, so they may be too large or spurious. The methods differ by over half on the largest moment, which is part of their spread. In r²SCAN the conductance changes by over half within 0.1 eV of the chemical potential, so a small error in the levels would move it much.", "r²SCAN": 0.166, "PBEsol": 0.203, "RPBE": 0.159, "PBEsol+SOC": 0.168}], "agreement": {"margin": 0.001, "all methods": {"on_each_member's_sign": {"agree": 4, "disagree": 0}, "on_each_pair's_order": {"agree": 6, "disagree": 0}}, "PBEsol against r²SCAN": {"on_each_member's_sign": {"agree": 4, "disagree": 0}, "on_each_pair's_order": {"agree": 6, "disagree": 0}, "mean_difference": 0.0895, "mean_absolute_difference_as_percent_of_the_mean_size": 32.5, "mean_absolute_difference_in_changes_between_members_as_percent_of_their_mean_size": 64.7}, "RPBE against r²SCAN": {"on_each_member's_sign": {"agree": 4, "disagree": 0}, "on_each_pair's_order": {"agree": 6, "disagree": 0}, "mean_difference": 0.0215, "mean_absolute_difference_as_percent_of_the_mean_size": 10.9, "mean_absolute_difference_in_changes_between_members_as_percent_of_their_mean_size": 36.8}, "PBEsol+SOC against r²SCAN": {"on_each_member's_sign": {"agree": 2, "disagree": 0}, "on_each_pair's_order": {"agree": 1, "disagree": 0}, "mean_difference": 0.0205, "mean_absolute_difference_as_percent_of_the_mean_size": 8.3, "mean_absolute_difference_in_changes_between_members_as_percent_of_their_mean_size": 23.0}}}, {"quantity": "the ballistic conductance per area along [001], in 1/(fΩ m²)", "methods_and_checks": [{"for": ["0.50 nm, of Ta6P6", "1.16 nm, of Ta14P14"], "about": "Plane-wave DFT in VASP, for perfect, free-standing cuts through the crystal, relaxed in r²SCAN in their shortest repeat, and scaled to each other method's lattice. Sizes are nominal. The ballistic conductance counts the open channels at 300 K, and isn't a resistivity. It hasn't been checked against measurements."}, {"for": ["0.66 nm, of Ta8P8", "1.83 nm, of Ta22P22"], "about": "Plane-wave DFT in VASP, for perfect, free-standing cuts through the crystal, relaxed in r²SCAN in their shortest repeat, and scaled to each other method's lattice. PBEsol+SOC has spin–orbit coupling. Sizes are nominal. The ballistic conductance counts the open channels at 300 K, and isn't a resistivity. It hasn't been checked against measurements."}], "members": [{"member": "0.50 nm, of Ta6P6", "note": "It has moments in r²SCAN, unlike the bulk in these runs. r²SCAN tends to overestimate a metal's moments, so they may be too large or spurious.", "r²SCAN": 0.212, "PBEsol": 0.278, "RPBE": 0.244}, {"member": "0.66 nm, of Ta8P8", "r²SCAN": 0.229, "PBEsol": 0.229, "RPBE": 0.224, "PBEsol+SOC": 0.205}, {"member": "1.16 nm, of Ta14P14", "note": "It has moments in r²SCAN, unlike the bulk in these runs. r²SCAN tends to overestimate a metal's moments, so they may be too large or spurious.", "r²SCAN": 0.119, "PBEsol": 0.134, "RPBE": 0.116}, {"member": "1.83 nm, of Ta22P22", "note": "It has moments in r²SCAN, unlike the bulk in these runs. r²SCAN tends to overestimate a metal's moments, so they may be too large or spurious. The methods differ by over half on the largest moment, which is part of their spread. In r²SCAN the conductance changes by over half within 0.1 eV of the chemical potential, so a small error in the levels would move it much.", "r²SCAN": 0.0687, "PBEsol": 0.0792, "RPBE": 0.071, "PBEsol+SOC": 0.0755}], "agreement": {"margin": 0.0007, "all methods": {"on_each_member's_sign": {"agree": 4, "disagree": 0}, "on_each_pair's_order": {"agree": 5, "disagree": 1}}, "PBEsol against r²SCAN": {"on_each_member's_sign": {"agree": 4, "disagree": 0}, "on_each_pair's_order": {"agree": 5, "disagree": 1}, "mean_difference": 0.0229, "mean_absolute_difference_as_percent_of_the_mean_size": 14.6, "mean_absolute_difference_in_changes_between_members_as_percent_of_their_mean_size": 35.3}, "RPBE against r²SCAN": {"on_each_member's_sign": {"agree": 4, "disagree": 0}, "on_each_pair's_order": {"agree": 5, "disagree": 1}, "mean_difference": 0.00658, "mean_absolute_difference_as_percent_of_the_mean_size": 6.7, "mean_absolute_difference_in_changes_between_members_as_percent_of_their_mean_size": 20.3}, "PBEsol+SOC against r²SCAN": {"on_each_member's_sign": {"agree": 2, "disagree": 0}, "on_each_pair's_order": {"agree": 1, "disagree": 0}, "mean_difference": -0.0086, "mean_absolute_difference_as_percent_of_the_mean_size": 10.3, "mean_absolute_difference_in_changes_between_members_as_percent_of_their_mean_size": 19.2}}}, {"quantity": "the excess energy over the bulk and any surplus element, for the nominal surface, as a mean of both faces, in J/m²", "methods_and_checks": [{"for": ["0.50 nm, of Ta6P6", "1.16 nm, of Ta14P14"], "about": "Plane-wave DFT in VASP, for perfect, free-standing cuts through the crystal, relaxed in r²SCAN in their shortest repeat, and scaled to each other method's lattice. Sizes are nominal. The ballistic conductance counts the open channels at 300 K, and isn't a resistivity. It hasn't been checked against measurements."}, {"for": ["0.66 nm, of Ta8P8", "1.83 nm, of Ta22P22"], "about": "Plane-wave DFT in VASP, for perfect, free-standing cuts through the crystal, relaxed in r²SCAN in their shortest repeat, and scaled to each other method's lattice. PBEsol+SOC has spin–orbit coupling. Sizes are nominal. The ballistic conductance counts the open channels at 300 K, and isn't a resistivity. It hasn't been checked against measurements."}], "members": [{"member": "0.50 nm, of Ta6P6", "note": "It has moments in r²SCAN, unlike the bulk in these runs. r²SCAN tends to overestimate a metal's moments, so they may be too large or spurious.", "r²SCAN": 2.92, "PBEsol": 3.08, "RPBE": 2.56}, {"member": "0.66 nm, of Ta8P8", "r²SCAN": 2.83, "PBEsol": 2.99, "RPBE": 2.46}, {"member": "1.16 nm, of Ta14P14", "note": "It has moments in r²SCAN, unlike the bulk in these runs. r²SCAN tends to overestimate a metal's moments, so they may be too large or spurious.", "r²SCAN": 2.92, "PBEsol": 3.09, "RPBE": 2.55}, {"member": "1.83 nm, of Ta22P22", "note": "It has moments in r²SCAN, unlike the bulk in these runs. r²SCAN tends to overestimate a metal's moments, so they may be too large or spurious. The methods differ by over half on the largest moment, which is part of their spread. In r²SCAN the conductance changes by over half within 0.1 eV of the chemical potential, so a small error in the levels would move it much.", "r²SCAN": 2.91, "PBEsol": 3.08, "RPBE": 2.55}], "agreement": {"margin": 0.03, "all methods": {"on_each_member's_sign": {"agree": 4, "disagree": 0}, "on_each_pair's_order": {"agree": 3, "disagree": 0, "too_close_to_tell": 3}}, "PBEsol against r²SCAN": {"on_each_member's_sign": {"agree": 4, "disagree": 0}, "on_each_pair's_order": {"agree": 3, "disagree": 0, "too_close_to_tell": 3}, "mean_difference": 0.165, "mean_absolute_difference_as_percent_of_the_mean_size": 5.7, "mean_absolute_difference_in_changes_between_members_as_percent_of_their_mean_size": 14.3}, "RPBE against r²SCAN": {"on_each_member's_sign": {"agree": 4, "disagree": 0}, "on_each_pair's_order": {"agree": 3, "disagree": 0, "too_close_to_tell": 3}, "mean_difference": -0.365, "mean_absolute_difference_as_percent_of_the_mean_size": 12.6, "mean_absolute_difference_in_changes_between_members_as_percent_of_their_mean_size": 14.3}}}]}